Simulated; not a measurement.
{"material": "amorphous Si₅₁Al₃₉Ti₁₀ oxide", "family": "silicate, aluminate and oxynitride glasses", "design": {"Al": 39, "Mg": 0, "Sr": 0, "La": 0, "Y": 0, "Sc": 0, "Ta": 0, "Ti": 10, "nitrogen": 0}, "nominal_atomic_percent": {"Si": 18.18, "Al": 13.9, "Ti": 3.56, "O": 64.35}, "method": "One small cell of this glass, which a learned potential quenched from the melt. r²SCAN in the DFT code relaxed the atoms without spin, in a cell whose volume the potential had set, and HSE06 was run on the result. A gap lies between a cell's highest filled and lowest empty levels at Γ, so tail and defect states count. The formation energy is from the elements' crystals and O₂ and N₂ molecules, with no correction. The quench is many orders of magnitude faster than any real melt's, and the glass has no hydrogen or pores, so a deposited film may be denser or lighter. This composition may crystallise or unmix when it is really melted.", "check_against_measurements": "None of these values has been checked against measurements.", "atoms_in_the_cell": {"Al": 12, "O": 52, "Si": 15, "Ti": 2}, "shows_crystalline_order": false, "formation_energy_ev_per_atom": -2.972, "r2scan_gap_ev": 2.348, "hse06_gap_ev": 3.806, "relaxation": {"converged": true, "steps": 18, "energy_change_ev": -0.233, "largest_force_left_ev_per_angstrom": 0.03}, "structure_from_the_learned_potential": {"cubic_cell_side_angstrom": 10.422, "positions_angstrom": {"Al": [[1.9, 2.971, 3.285], [3.741, 9.308, 9.43], [6.895, 3.004, 8.118], [8.919, 9.6, 6.92], [7.436, 1.107, 5.545], [2.609, 5.561, 8.364], [0.077, 6.592, 9.833], [1.09, 9.005, 5.329], [9.907, 0.886, 4.172], [0.137, 7.354, 7.057], [5.3, 7.558, 4.843], [9.517, 2.336, 7.131]], "O": [[6.212, 6.358, 10.1], [8.327, 5.3, 5.958], [4.633, 9.478, 7.781], [9.268, 0.787, 5.965], [3.26, 2.025, 3.837], [6.039, 0.1, 2.139], [6.468, 6.684, 7.45], [8.361, 9.939, 8.629], [8.071, 0.955, 3.76], [2.311, 10.114, 8.88], [8.782, 7.667, 6.839], [4.124, 1.08, 6.231], [2.235, 4.711, 4.3], [9.201, 5.489, 9.666], [8.037, 9.683, 0.73], [10.203, 5.396, 3.996], [0.202, 3.425, 0.009], [4.098, 6.47, 8.595], [1.278, 6.348, 0.605], [4.544, 3.627, 5.372], [3.239, 8.452, 0.451], [6.173, 1.494, 8.67], [9.999, 3.444, 5.862], [7.116, 10.061, 6.532], [6.215, 7.951, 1.734], [0.212, 9.107, 6.888], [2.185, 3.599, 1.715], [5.89, 4.347, 8.418], [6.435, 2.7, 2.294], [8.213, 3.867, 3.713], [4.249, 6.24, 4.971], [2.116, 1.826, 10.149], [1.9, 7.069, 3.129], [6.962, 7.253, 4.926], [1.031, 6.52, 8.293], [0.421, 1.576, 8.02], [2.616, 9.323, 5.944], [4.982, 9.192, 5.124], [2.503, 4.372, 9.58], [0.978, 7.102, 5.479], [4.292, 6.131, 1.586], [2.715, 4.951, 6.771], [0.208, 9.754, 4.098], [5.598, 9.552, 10.056], [7.568, 2.488, 6.588], [6.719, 5.392, 2.138], [5.862, 1.483, 4.495], [10.406, 0.223, 10.202], [8.606, 3.097, 8.735], [0.401, 2.202, 3.598], [9.777, 8.131, 9.82], [8.28, 3.676, 0.936]], "Si": [[5.843, 6.426, 1.249], [9.216, 9.591, 10.024], [6.465, 9.394, 1.047], [3.522, 4.893, 5.421], [1.218, 6.08, 4.181], [4.353, 2.067, 4.975], [7.591, 6.682, 6.277], [4.049, 9.865, 6.252], [7.459, 3.976, 2.276], [9.18, 3.948, 10.046], [5.624, 5.912, 8.639], [6.627, 1.294, 3.016], [1.209, 0.829, 9.23], [1.817, 3.357, 0.178], [9.203, 4.426, 4.884]], "Ti": [[6.387, 10.248, 8.324], [2.69, 7.04, 1.413]]}}, "structure_relaxed_by_dft": {"cubic_cell_side_angstrom": 10.422, "positions_angstrom": {"Al": [[1.868, 2.911, 3.276], [3.705, 9.416, 9.542], [6.933, 3.091, 8.047], [8.915, 9.611, 6.955], [7.443, 1.101, 5.547], [2.553, 5.465, 8.382], [0.053, 6.608, 9.889], [1.08, 9.006, 5.367], [9.921, 0.815, 4.175], [0.117, 7.314, 7.078], [5.318, 7.396, 5.422], [9.542, 2.344, 7.108]], "O": [[6.147, 6.435, 9.897], [8.35, 5.289, 5.957], [4.58, 9.588, 7.911], [9.262, 0.762, 5.976], [3.231, 1.959, 3.845], [6.05, 0.014, 2.207], [6.253, 6.773, 7.148], [8.349, 9.936, 8.661], [8.077, 0.928, 3.782], [2.235, 10.113, 8.96], [8.736, 7.647, 6.861], [4.212, 1.098, 6.252], [2.212, 4.674, 4.337], [9.081, 5.587, 9.811], [8.058, 9.7, 0.766], [10.21, 5.425, 3.996], [0.351, 3.673, 10.119], [4.002, 6.482, 8.394], [1.375, 6.377, 0.544], [4.527, 3.599, 5.362], [3.281, 8.508, 0.54], [6.226, 1.57, 8.668], [10.002, 3.439, 5.818], [7.102, 10.105, 6.599], [6.284, 7.878, 1.607], [0.185, 9.064, 6.931], [2.09, 3.616, 1.736], [5.899, 4.434, 8.223], [6.534, 2.624, 2.207], [8.199, 3.924, 3.67], [4.134, 6.2, 5.219], [2.096, 1.854, 10.185], [1.934, 7.055, 3.141], [6.938, 7.216, 4.823], [0.936, 6.397, 8.306], [0.41, 1.576, 8.025], [2.541, 9.534, 5.987], [4.944, 9.044, 5.383], [2.786, 4.366, 9.671], [1.01, 7.096, 5.516], [4.315, 6.092, 1.439], [2.609, 4.682, 6.853], [0.159, 9.666, 4.118], [5.614, 9.643, 10.107], [7.589, 2.509, 6.545], [6.765, 5.287, 1.849], [5.868, 1.478, 4.462], [10.352, 0.32, 10.24], [8.619, 3.205, 8.691], [0.381, 2.131, 3.573], [9.845, 8.191, 9.841], [8.517, 3.542, 0.964]], "Si": [[5.857, 6.391, 1.081], [9.225, 9.623, 10.054], [6.496, 9.37, 1.064], [3.436, 4.797, 5.518], [1.249, 6.078, 4.197], [4.349, 2.048, 4.954], [7.62, 6.69, 6.158], [4.01, 9.902, 6.355], [7.539, 3.92, 2.181], [9.235, 4.011, 10.011], [5.522, 5.968, 8.474], [6.655, 1.253, 3.009], [1.173, 0.871, 9.273], [1.89, 3.414, 0.162], [9.215, 4.431, 4.844]], "Ti": [[6.384, 10.321, 8.374], [2.736, 7.047, 1.421]]}}, "run_times": ["a learned potential's quench at 7 K/ps in LAMMPS, 4 melts to a run, 4 runs (401 to 404 atoms): 4,588 to 4,713 s each on 4 vCPUs (AMD EPYC).", "a learned potential's quench of 6 small cells in LAMMPS (84 atoms): 274 s on 4 vCPUs (AMD EPYC).", "r²SCAN relaxation, 6 runs (79 to 84 atoms): 38 to 105 s each on 16 vCPUs (AMD EPYC).", "r²SCAN single point, 6 runs (79 to 84 atoms): 6 to 11 s each on 16 vCPUs (AMD EPYC).", "HSE06 single point, 6 runs (79 to 84 atoms): 13 to 35 s each on 16 vCPUs (AMD EPYC)."]}